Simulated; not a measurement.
{"reaction": "SiHCl3 + SiHCl3 → SiHCl2SiCl3 + HCl", "what": "Silylation in the gas: the SiCl3 of SiHCl3 takes the place of Cl on Si, and that leaves with its H.", "about": "One reaction of two uncharged molecules in the gas. The first is a precursor for atomic layer or chemical vapour deposition, a fragment of one or the product of its earlier exchanges, and the other a co-reactant, etchant, by-product or radical that it may meet. Such reactions run where doses overlap, and are only analogues of those on a surface. The reaction was listed by rule, so the same pair may react faster in another way, and its molecules may never have been made. Each is taken as a monomer, though some, such as BH3 and many of Al's, dimerise. Formulas show which atoms are joined, and no multiple bonds.", "method": {"program": "PySCF 2.15.1, in Gaussian basis sets with density fitting. Elements beyond Kr have scalar-relativistic core potentials, and lighter ones no relativity.", "search": "The learned potential OrbMol-v2 searched each molecule's shapes, conformers and spins. It sought the path from random guesses with the bonds half made, and by drawing the free molecules together, and followed each saddle down on both sides. Isomers of one complex are taken to interconvert freely.", "structures": "The lowest few forms of each molecule and the lowest path's saddles were relaxed in ωB97X-D3(BJ), in def2-TZVP with def2-SVP on C and H. So were that path's intermediates, and the reactants' complex and the deepest one where the potential binds them by over 34 kJ/mol, in one whole spin. That functional also gave the harmonic vibrations (by finite differences), the dipoles, the Mayer bond orders and the Hirshfeld charges, whose free atoms are spherical, spin-restricted Hartree–Fock ones.", "energies": "Single points on those structures in def2-TZVPD, with no counterpoise correction. ωB97M-V is the main method, and each molecule has the spin that is lowest in it. Open shells are unrestricted, and so is a singlet saddle, pair's complex or molecule with a partly filled d shell, where ωB97X-D3(BJ) finds that lower. Those states were tested for stability only in that functional, from which the others start. The d⁰ molecules of Cr, Ru and Os were tested too, unless a doubt says otherwise, but are taken as open shells only where all four functionals prefer that by 8 kJ/mol or more, since exact exchange favours it. Other singlet molecules are restricted and untested. r²SCAN has no exact exchange, and usually puts barriers too low. Spin–orbit coupling is left out, but for the levels of free O, OH and halogen atoms, which are from separate first-order PBE0 runs in our DFT code.", "CCSD(T)": "On restricted Hartree–Fock orbitals with a frozen core, in def2-TZVPP, plus MP2's change on going to def2-QZVPP. It isn't extrapolated to a complete basis. Transition metals' outer s and p shells, and the d shells of Ga to Br and In to I, are correlated in these valence bases with no counterpoise correction, which overbinds their saddles and complexes (by up to 26 kJ/mol, or 39%, in a few tests in MP2).", "thermal_terms": "Ideal gases at 1 bar, of rigid rotors with unscaled harmonic vibrations, each in one conformer. The entropy of modes under about 100 cm⁻¹ is damped by Grimme's formula. All the methods share these terms.", "rates": "Transition-state theory from the free reactants over each saddle, with Eckart's tunnelling. That is in series with their meeting, as hard spheres 5 Å across, and with the products' parting, by detailed balance with such a meeting (or for a single product, with its falling apart at kT/h). They're forward rates, in the limit of high pressure, with any complex in a steady state. An error of 10 kJ/mol changes one eightfold at 300 °C. The shared entropies' error can be tenfold too, and isn't in the spread."}, "known_errors": ["Against measurements on small molecules, ωB97M-V missed three of our five marks. Its reaction enthalpies are off by 7 kJ/mol on average (8%) in 27 cases with no transition metal, which passed, and by 20 (24%) in 14 with one, which missed. Its 16 rates of abstraction are off threefold on average, which passed. Its 12 other rates are off twentyfold, and their changes between like cases by 106%, which missed. The worst are its only two of transition metals: Ti(NMe2)4 with NH3 is ten million times too slow, for no known reason, and Fe(CO)4 with H2, which changes spin, 20,000 times too fast. Its 20 activation energies are off by 7 kJ/mol (42%), which missed. In that order CCSD(T), which lacks that Ti case, is off by 6%, 16%, elevenfold, eightfold and 21%. Four more cases have no calculated rate. Nearly all the rates are of silanes and germanes, and none is of Mo, W, Ru, Rh or Ir, nor of an exchange between centres, a silylation, an addition to an oxo or a transfer of O.", "In 47 random cases with a rate, most of them small, a separate search from other random starts gave one over ten times higher in 1 (2%), by 300,000 times, and over ten times lower in 2.", "DFT refines only the potential's lowest saddle for a stage, unless that fails. "], "molecules": {"SiHCl3": {"spin": "singlet", "reacting_bonds": ["Si–Cl 2.03 Å, order 1.22", "H–Si 1.47 Å, order 0.94"], "charges_e": ["Si +0.35"], "dipole_D": 0.83, "symmetry_number": 3}, "SiHCl2SiCl3": {"spin": "singlet", "reacting_bonds": ["Si–Si 2.31 Å, order 0.90"], "charges_e": ["Si +0.25"], "dipole_D": 0.9, "symmetry_number": 1}, "HCl": {"spin": "singlet", "reacting_bonds": ["H–Cl 1.28 Å, order 0.99"], "dipole_D": 1.26, "symmetry_number": 1}}, "reaction_enthalpy_at_298_K_kJ_mol": {"ωB97M-V": 102.9, "PW6B95-D3(BJ)": 95.4, "PBE0-D3(BJ)": 87.3, "r²SCAN-D4": 97.7, "CCSD(T)": 99.1, "range": "15.6 kJ/mol, 16% of their mean size", "signs": "agree"}, "of_which_zero_point_kJ_mol": -7.3, "reaction_entropy_at_298_K_J_mol_K": -8.6, "ωB97M-V_reaction_free_energy_at_1_bar_kJ_mol": {"100 °C": 107.0, "200 °C": 109.0, "300 °C": 111.1, "400 °C": 113.2}, "paths": [{"whole_spin": "singlet", "tries": 192, "path": "The lowest found. A lower one may exist.", "stages": [{"saddle_between": "the reactants' complex and the products' complex, by descents in DFT", "imaginary_mode_cm-1": "1036i", "enthalpy_over_the_free_reactants_at_298_K_kJ_mol": {"ωB97M-V": 280.7, "PW6B95-D3(BJ)": 261.8, "PBE0-D3(BJ)": 247.7, "r²SCAN-D4": 250.9, "CCSD(T)": 287.4, "range": "39.7 kJ/mol, 15% of their mean size", "signs": "agree"}, "of_which_zero_point_kJ_mol": -6.3, "entropy_at_298_K_J_mol_K": -158.1, "parting": ["Si–Cl 2.50 Å, order 0.55", "H–Si 1.76 Å, order 0.33"], "forming": ["Si–Si 2.65 Å, order 0.49", "H–Cl 1.66 Å, order 0.31"], "other_bonds_between_the_two": ["Si–H 1.70 Å, order 0.28", "Cl–Si 3.39 Å, order 0.13"], "charge_on_the_first_reactants_atoms_e": -0.12, "structure_Å": "Cl 0.00 0.00 0.00; Si 1.45 1.48 -0.07; H 1.11 2.11 -1.34; Cl 2.61 3.67 0.28; Cl 3.17 0.46 0.20; Cl 0.89 0.30 3.24; Si 0.46 2.04 2.33; H 1.51 2.72 1.09; Cl -1.50 2.32 1.99; Cl 1.14 3.54 3.50"}]}], "rates": {"°C": [100, 200, 300, 400], "log10_rate_constant_cm3_per_molecule_and_s": {"ωB97M-V": [-53.7, -45.5, -40.0, -36.2], "PW6B95-D3(BJ)": [-51.1, -43.4, -38.3, -34.7], "PBE0-D3(BJ)": [-49.1, -41.8, -37.0, -33.6], "r²SCAN-D4": [-49.6, -42.2, -37.3, -33.9], "CCSD(T)": [-54.7, -46.2, -40.6, -36.7], "range": [5.6, 4.4, 3.6, 3.1]}, "ωB97M-V_log10_chance_per_collision": [-43.9, -35.7, -30.3, -26.4], "ωB97M-V_limited_at_300_°C_by": "a saddle", "ωB97M-V_tunnelling_factor_at_the_highest_saddle": [2.2, 1.6, 1.4, 1.2]}, "run_times": ["search over shapes, conformers and spins, with the learned potential OrbMol-v2, 3 runs (2 to 8 atoms): 10 to 17 s each on 4 vCPUs (AMD EPYC).", "ωB97X-D3(BJ) relaxations and vibrations, and single points in four functionals, in PySCF, 2 runs (5 to 8 atoms): 83 to 547 s each on 8 vCPUs (AMD EPYC, Intel Xeon).", "ωB97X-D3(BJ) relaxations and vibrations, and single points in four functionals, in PySCF (2 atoms): 8 s on 4 vCPUs (AMD EPYC).", "search for a reaction's path, with the learned potential OrbMol-v2, 2 runs (10 atoms): 235 to 362 s each on 16 vCPUs (AMD EPYC).", "ωB97X-D3(BJ) saddle search and vibrations, and single points in four functionals, in PySCF (10 atoms): 1,959 s on 16 vCPUs (AMD EPYC).", "CCSD(T) in a triple-zeta basis, and MP2 in that and a quadruple-zeta one, in PySCF, 2 runs (8 to 10 atoms): 1,014 to 2,738 s each on 16 vCPUs (AMD EPYC, Intel Xeon).", "CCSD(T) in a triple-zeta basis, and MP2 in that and a quadruple-zeta one, in PySCF, 2 runs (2 to 5 atoms): 4 to 143 s each on 4 vCPUs (AMD EPYC)."]}